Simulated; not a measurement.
{"subject": "Segregation of H as an interstitial, at charge +1, to the (011) twin boundary of HfO2 (monoclinic)", "series": ["Guests as interstitials at the (011) twin boundary of HfO2 (monoclinic), in which the guest or its charge changes", "H as an interstitial, at charge +1, at the grain boundaries of HfO2 (monoclinic), in which the boundary changes"], "method": "Plane-wave PAW r²SCAN, at a cutoff of 540 eV, with no spin–orbit coupling, zero-point energy or entropy. The periodic cell has 324 sites and one guest for every 1.13 nm² of the boundary, 9.5 Å from its images. Its size is fixed, and its second boundary is 17.1 Å away. The learned potential PET-MAD proposed forms at the boundary from 116 starts, and another from 277 more. r²SCAN relaxed 28 of those forms, mostly the likeliest to be lowest, and then 2 distortions of its lowest. The perfect crystal, in a cell of 240 sites, was searched likewise. Throughout, the perfect crystal included, the guest is an added atom. It may prefer another sort of site, which isn't compared here. A guest beside a vacancy wasn't tried, and a large one may lie lower there. Relaxations ran to 0.015 eV/Å, looser than the program's default, on 2 k-points with a Gaussian smearing of 0.01 eV. Each energy is a single point, with a search for lower electronic states, extrapolated to no smearing. The other cells' meshes are about as dense. The other methods are such single points on r²SCAN's lowest structures, scaled to their own volume of HfO2: HSE06 (510 eV, lengths × 1), DD-PBE0 (510 eV, lengths × 1.001) and PBEsol (510 eV, lengths × 0.9974). DD-PBE0 is the dielectric-dependent hybrid, with 22.0% of exact exchange, from r²SCAN's ε∞ of the crystal. The hybrids' search is the program's lighter one, without its test of stability. The cell's charge is fixed, on a uniform background. No energy or level is corrected for its images, whose effect only partly cancels between sites, and the boundary has no space charge of its own. Levels are one-electron energies, averaged over the k-points and counted from the perfect crystal's valence edge in the same method. Up to four near the gap are listed, if they lie in it or have a fifth of their weight near the guest. Neighbours are an element's atoms up to 1.25 times as far as its nearest. A segregation energy is a form's energy less that of the guest's lowest form in the perfect crystal, so a negative one means that the boundary binds it. For that, the perfect crystal's form was copied to places in the middle of a grain of the same cell and relaxed there, and their mean is the zero. The other methods take one copy, and are corrected by how far that lies from the mean in r²SCAN. Whether the guest would dissolve or precipitate isn't tested.", "known_errors": "In our tests on 5 cases in oxides, twice the area moved the lowest segregation energy by 0.07 eV on average (12% of the mean size, and at most 0.29 eV). Harder searches on other potentials found a form over 0.05 eV lower, in the bulk or at the boundary, in none of 12 random cases.", "lab_check": "Our segregation energies in oxides have no lab check, as we found no usable measurement.", "clean_boundary": {"method": "r²SCAN", "crystal": "monoclinic", "disorientation_deg": 89.54, "energy_J_m2": 0.725, "excess_volume_A": -0.14, "roomiest_hole_radius_A": 2.13, "roomiest_hole_radius_in_the_bulk_A": 2.03, "repeat_in_coincidence_cells": 1, "found_by": "A search of 1,266 trials on interatomic potentials, ranked by the learned PET-MAD, varied the grains' slide, the boundary's number of atoms and its repeat, at the crystal's composition. r²SCAN relaxed the lowest candidates, and this is the lowest of those that ended soundly, or the simplest that ties with it. Another form lies within 3% of its energy.", "electron's_potential_in_the_upper_grain_over_the_lower_eV": -0.46, "parted_faces": "That work of separation is to the faces that its cut leaves. "}, "gap_of_the_perfect_crystal_eV": {"r²SCAN": 4.59, "HSE06": 5.68, "DD-PBE0": 6.15, "PBEsol": 4.0}, "doubts": ["Some of these results are doubtful; see the notes after them."], "in_the_perfect_crystal": [{"form": "interstitial", "r²SCAN": {"nearest_site_of_the_clean_cell_A": 1.19, "guest_to_neighbours_A": {"O": [0.98]}, "guest_Voronoi_volume_A3": 8.5, "largest_move_of_the_host_A": 0.22, "guest_Bader_charge_e": 0.59, "levels": []}}, {"form": "interstitial", "r²SCAN": {"nearest_site_of_the_clean_cell_A": 1.18, "guest_to_neighbours_A": {"O": [0.97]}, "guest_Voronoi_volume_A3": 8.5, "largest_move_of_the_host_A": 0.21, "guest_Bader_charge_e": 0.59, "levels": [], "above_the_lowest_eV": 0.06}}], "in_a_grains_middle": [{"form": "interstitial", "r²SCAN": {"nearest_site_of_the_clean_cell_A": 1.16, "guest_to_neighbours_A": {"O": [0.97]}, "guest_Voronoi_volume_A3": 8.5, "largest_move_of_the_host_A": 0.2, "guest_Bader_charge_e": 0.59, "levels": [{"eV": 4.31, "filling": 0.0, "share_on_the_guest": 0.0, "share_within_3.2_A": 0.01}, {"eV": 4.37, "filling": 0.0, "share_on_the_guest": 0.0, "share_within_3.2_A": 0.01}, {"eV": 4.42, "filling": 0.0, "share_on_the_guest": 0.0, "share_within_3.2_A": 0.01}, {"eV": 4.45, "filling": 0.0, "share_on_the_guest": 0.0, "share_within_3.2_A": 0.01}], "copies_from_their_mean_eV": [-0.01, -0.01, 0.01, 0.01]}, "HSE06": {"levels": [{"eV": 5.39, "filling": 0.0, "share_on_the_guest": 0.0, "share_within_3.2_A": 0.0}, {"eV": 5.44, "filling": 0.0, "share_on_the_guest": 0.0, "share_within_3.2_A": 0.01}, {"eV": 5.5, "filling": 0.0, "share_on_the_guest": 0.0, "share_within_3.2_A": 0.01}, {"eV": 5.53, "filling": 0.0, "share_on_the_guest": 0.0, "share_within_3.2_A": 0.01}]}}], "at_the_boundary": [{"form": "interstitial, 4.3 Å from the plane", "such_places_per_nm2": 2.66, "r²SCAN": {"nearest_site_of_the_clean_cell_A": 1.06, "guest_to_neighbours_A": {"O": [0.97]}, "guest_Voronoi_volume_A3": 8.1, "largest_move_of_the_host_A": 0.17, "guest_Bader_charge_e": 0.59, "levels": [{"eV": 4.24, "filling": 0.0, "share_on_the_guest": 0.0, "share_within_3.2_A": 0.04}, {"eV": 4.31, "filling": 0.0, "share_on_the_guest": 0.0, "share_within_3.2_A": 0.01}, {"eV": 4.39, "filling": 0.0, "share_on_the_guest": 0.0, "share_within_3.2_A": 0.04}, {"eV": 4.41, "filling": 0.0, "share_on_the_guest": 0.0, "share_within_3.2_A": 0.03}], "segregation_energy_eV": -0.36}, "HSE06": {"levels": [{"eV": 5.31, "filling": 0.0, "share_on_the_guest": 0.0, "share_within_3.2_A": 0.04}, {"eV": 5.38, "filling": 0.0, "share_on_the_guest": 0.0, "share_within_3.2_A": 0.01}, {"eV": 5.47, "filling": 0.0, "share_on_the_guest": 0.0, "share_within_3.2_A": 0.02}, {"eV": 5.49, "filling": 0.0, "share_on_the_guest": 0.0, "share_within_3.2_A": 0.04}]}}, {"form": "interstitial, 3.9 Å from the plane", "such_places_per_nm2": 2.66, "r²SCAN": {"nearest_site_of_the_clean_cell_A": 1.14, "guest_to_neighbours_A": {"O": [0.97]}, "guest_Voronoi_volume_A3": 8.5, "largest_move_of_the_host_A": 0.18, "guest_Bader_charge_e": 0.59, "levels": [{"eV": 4.24, "filling": 0.0, "share_on_the_guest": 0.0, "share_within_3.2_A": 0.08}, {"eV": 4.32, "filling": 0.0, "share_on_the_guest": 0.0, "share_within_3.2_A": 0.02}, {"eV": 4.39, "filling": 0.0, "share_on_the_guest": 0.0, "share_within_3.2_A": 0.03}, {"eV": 4.41, "filling": 0.0, "share_on_the_guest": 0.0, "share_within_3.2_A": 0.05}], "segregation_energy_eV": -0.18}}, {"form": "interstitial, 0.8 Å from the plane", "such_places_per_nm2": 2.66, "r²SCAN": {"nearest_site_of_the_clean_cell_A": 1.37, "guest_to_neighbours_A": {"O": [0.99]}, "guest_Voronoi_volume_A3": 7.6, "largest_move_of_the_host_A": 0.65, "guest_Bader_charge_e": 0.59, "levels": [{"eV": 4.2, "filling": 0.0, "share_on_the_guest": 0.0, "share_within_3.2_A": 0.11}, {"eV": 4.3, "filling": 0.0, "share_on_the_guest": 0.0, "share_within_3.2_A": 0.02}, {"eV": 4.38, "filling": 0.0, "share_on_the_guest": 0.0, "share_within_3.2_A": 0.05}, {"eV": 4.4, "filling": 0.0, "share_on_the_guest": 0.0, "share_within_3.2_A": 0.06}], "segregation_energy_eV": -0.01}}, {"form": "interstitial, 4.2 Å from the plane", "such_places_per_nm2": 2.66, "r²SCAN": {"nearest_site_of_the_clean_cell_A": 1.16, "guest_to_neighbours_A": {"O": [0.99]}, "guest_Voronoi_volume_A3": 7.9, "largest_move_of_the_host_A": 0.18, "guest_Bader_charge_e": 0.6, "levels": [{"eV": 4.24, "filling": 0.0, "share_on_the_guest": 0.0, "share_within_3.2_A": 0.04}, {"eV": 4.32, "filling": 0.0, "share_on_the_guest": 0.0, "share_within_3.2_A": 0.01}, {"eV": 4.39, "filling": 0.0, "share_on_the_guest": 0.0, "share_within_3.2_A": 0.02}, {"eV": 4.41, "filling": 0.0, "share_on_the_guest": 0.0, "share_within_3.2_A": 0.02}], "segregation_energy_eV": -0.01}}, {"form": "interstitial, 0.4 Å from the plane", "such_places_per_nm2": 2.66, "r²SCAN": {"nearest_site_of_the_clean_cell_A": 1.66, "guest_to_neighbours_A": {"O": [0.96]}, "guest_Voronoi_volume_A3": 8.0, "largest_move_of_the_host_A": 0.77, "guest_Bader_charge_e": 0.55, "levels": [{"eV": 4.11, "filling": 0.0, "share_on_the_guest": 0.0, "share_within_3.2_A": 0.23}, {"eV": 4.26, "filling": 0.0, "share_on_the_guest": 0.0, "share_within_3.2_A": 0.05}, {"eV": 4.31, "filling": 0.0, "share_on_the_guest": 0.0, "share_within_3.2_A": 0.09}, {"eV": 4.37, "filling": 0.0, "share_on_the_guest": 0.0, "share_within_3.2_A": 0.07}], "segregation_energy_eV": 0.06}}, {"form": "interstitial, 0.2 Å from the plane", "such_places_per_nm2": 2.66, "r²SCAN": {"nearest_site_of_the_clean_cell_A": 0.89, "guest_to_neighbours_A": {"O": [0.96]}, "guest_Voronoi_volume_A3": 7.8, "largest_move_of_the_host_A": 0.16, "guest_Bader_charge_e": 0.53, "levels": [{"eV": 4.17, "filling": 0.0, "share_on_the_guest": 0.01, "share_within_3.2_A": 0.2}, {"eV": 4.27, "filling": 0.0, "share_on_the_guest": 0.0, "share_within_3.2_A": 0.05}, {"eV": 4.36, "filling": 0.0, "share_on_the_guest": 0.0, "share_within_3.2_A": 0.1}, {"eV": 4.39, "filling": 0.0, "share_on_the_guest": 0.0, "share_within_3.2_A": 0.12}], "segregation_energy_eV": 0.11}}], "lowest_form": {"segregation_energy_eV": {"r²SCAN": -0.36, "HSE06": -0.37, "DD-PBE0": -0.37, "PBEsol": -0.33}, "agreement": "The methods agree on the sign. In r²SCAN, HSE06, DD-PBE0 and PBEsol the boundary binds the guest. They span 0.04 eV, or 11% of the largest."}, "structure": {"about": "The lowest form at the boundary, relaxed in r²SCAN, in Å, from the guest outwards. The boundary is normal to z.", "cell": [[9.356, -7.357, 0.0], [5.985, 7.357, 0.0], [-0.022, 0.17, 32.833]], "atoms": "H 0.00 0.00 0.00; O -0.34 0.18 0.89; O -1.15 -1.06 -1.20; O 1.66 0.02 -1.45; O 1.24 -1.90 0.31; Hf -2.41 -0.41 0.31; O -0.05 2.70 0.20; Hf 1.05 2.07 -1.42; Hf 0.62 -1.98 -1.77; Hf 0.17 -1.60 2.23; Hf 0.68 1.75 2.07; O -0.70 1.46 -2.31; O 2.24 1.67 0.49; Hf 2.89 -0.37 0.33; O 1.89 -0.15 2.24; O -1.58 -2.11 1.35; O -0.50 0.19 3.29; O -2.89 1.64 0.46; Hf -1.85 -0.12 -3.00; O -0.10 -1.03 -3.54; O -3.45 -0.01 -1.49; O -1.00 2.76 2.55; O -3.23 -0.16 2.25; Hf -1.84 3.58 0.70; O 3.93 -1.13 -1.25; O -0.54 -3.55 -2.35; O -3.88 -1.92 0.30; O 3.54 -2.13 1.36; O 2.13 1.77 -3.37; O 0.85 -3.66 2.23; O 2.18 -2.06 -3.24; O 1.76 -3.82 -1.32; Hf 3.26 -0.12 -3.00; O 0.34 3.81 -2.38; O -2.48 3.53 -1.32; Hf 2.39 -3.77 0.70; O 2.63 3.54 -1.33; O 1.32 -1.89 4.02; O 1.72 3.69 2.24; Hf -2.32 -0.26 4.07; Hf -2.71 -3.77 0.70; O -0.94 -4.65 0.20; O 1.76 1.75 4.08; Hf -4.09 2.05 -1.40; O -2.92 -2.06 -3.24; Hf -1.43 3.25 -3.27; O -2.99 1.76 -3.36; O 4.75 0.18 0.97; O -1.27 -2.11 4.19; Hf 2.79 -0.26 4.07; O 4.39 1.45 -2.29; Hf -4.51 1.67 2.02; Hf -4.52 -1.96 -1.78; O -0.70 5.22 1.34; O -3.39 3.69 2.21; Hf 1.05 -1.65 -5.14; O -0.28 2.61 -4.84; Hf 0.16 -5.32 -1.39; O -3.33 1.74 4.08; O 4.10 2.76 2.56; O -5.49 0.16 0.99; O -2.49 -0.16 -5.01; O 2.61 -0.16 -5.01; Hf -5.00 -1.54 2.26; Hf -2.29 -4.10 -3.27; Hf -2.15 3.53 3.99; O 4.65 0.18 3.43; O -3.78 -1.89 4.02; O -5.19 2.70 0.20; Hf 1.47 1.72 -5.40; O 1.36 -5.69 0.48; Hf 2.11 -3.82 4.01; Hf 5.29 -1.56 2.20; Hf 2.82 -4.11 -3.27; Hf 0.09 -1.76 5.77; Hf -0.26 -5.69 2.02; O 1.60 -0.22 5.83; O 3.81 -2.12 4.21; O 0.34 0.15 -6.08; Hf 3.00 3.55 4.01; O 3.22 -4.59 2.55; O -0.91 0.08 6.11; O -0.98 2.75 5.46; O -2.98 5.45 0.30; O 5.02 -1.00 -3.55; O 4.58 -3.55 -2.36; Hf 0.64 1.68 6.00; Hf 5.73 -1.96 -1.75; O -0.31 6.23 -1.25; O -5.21 -1.01 -3.56; O -5.83 1.45 -2.31; O -0.72 -2.20 -6.03; O -2.07 5.30 -3.24; O 1.69 -3.69 -5.14; O -5.58 0.22 3.45; O 1.25 -5.59 -3.36; O -0.39 5.26 4.16; Hf -3.64 1.72 -5.40; Hf -4.06 -1.65 -5.14; O -3.51 -0.23 5.83; O -2.56 3.66 -5.14; O 2.56 3.67 -5.14; O -1.15 -4.74 -4.83; O 6.80 0.00 -1.48; O 0.90 -5.61 4.09; O 0.85 -3.73 5.89; Hf -1.38 6.98 0.32; O 1.73 3.64 5.88; Hf -1.40 -0.44 -7.01; O -2.92 5.46 4.01; O 4.12 2.74 5.47; O 7.03 -0.15 2.25; O -2.07 1.60 -6.91; O 4.22 0.08 6.18; O -1.50 -2.30 6.96; Hf -6.97 -0.12 -3.00; Hf -0.99 3.56 -6.65; O 2.11 -1.93 -7.06; Hf -4.48 1.66 5.99; O 0.80 2.73 -7.14; O -3.39 3.63 5.88; O -5.40 2.61 -4.83; O 3.05 1.60 -6.91; O -4.77 0.15 -6.09; O 4.39 -2.20 -6.02; Hf 0.61 -5.63 -5.40; Hf -5.03 -1.75 5.75; O 3.25 -4.63 5.47; Hf -1.86 -3.80 -6.65; O -3.00 -1.93 -7.06; O 0.16 5.15 -6.03; Hf 3.71 -0.44 -7.01; Hf 5.19 -1.76 5.76; Hf -2.33 -0.45 7.64; O 2.16 1.60 7.55; O 1.22 -1.90 7.74; Hf 2.79 -0.46 7.65; O 5.45 0.15 -6.09; O -0.22 2.30 7.84; O 3.61 -2.30 6.97; Hf 6.16 -1.65 -5.14; O -2.95 1.59 7.54; Hf -0.24 -5.69 6.00; Hf 3.25 -3.80 -6.65; Hf -1.85 3.48 7.34; Hf -1.47 7.12 4.08; O -0.07 -4.63 -7.14; O -0.63 5.05 6.96; O -6.01 0.07 6.18; Hf 2.40 -3.88 7.35; O -0.29 -1.10 -8.59; Hf 3.27 3.49 7.35; O -4.31 2.73 -7.14; O -3.88 -1.90 7.75; O 6.71 -0.24 5.83; O -1.63 7.20 -5.02; Hf 1.87 1.97 -8.72; O -2.13 5.43 -7.06; O 2.52 -0.06 -8.86; O -2.59 -0.06 -8.86; O -1.02 -0.79 9.15; O 2.18 -5.76 -6.91; O -1.09 -5.04 7.85; Hf 1.48 -1.99 -9.10; O 0.01 1.42 -9.37; Hf -3.24 1.97 -8.72; O -1.63 3.51 -8.69; Hf -6.51 -0.44 -7.01; O 1.29 -5.77 7.55; O 1.70 0.02 9.54; Hf 1.02 2.03 9.45; O -5.33 2.31 7.84; O -2.50 -3.85 -8.69; O 2.62 -3.85 -8.69; O 4.82 -1.10 -8.59; O -3.01 5.45 7.75; Hf 0.58 -1.94 9.76; Hf -3.63 -1.99 -9.10; O 4.09 -0.80 9.17; O -3.41 0.02 9.53; O -5.41 -1.10 -8.59; O 1.72 -3.86 9.34; O -2.52 3.49 9.34; Hf 1.00 -5.39 -8.71; O 2.59 3.49 9.35; O 0.33 -3.63 -9.74; Hf -1.46 6.90 7.65; Hf -0.98 -0.07 -10.41; Hf -4.09 2.03 9.44; O 1.20 3.73 -9.75; O -0.62 1.49 10.56; O -0.66 -3.49 10.15; O -5.11 1.42 -9.37; O 5.12 1.42 -9.37; Hf 0.15 -5.33 9.45; O 0.21 3.87 10.15; Hf -2.76 5.37 -9.10; Hf -4.53 -1.94 9.76; O -2.27 1.75 -10.64; O -2.09 -2.10 -10.61; O 0.65 -1.16 -10.95; O -6.14 -0.80 9.17; Hf -0.53 3.15 -10.60; O -3.91 3.73 -9.74; O 2.84 1.75 -10.64; Hf -1.85 -0.05 11.00; Hf 4.14 -0.07 -10.41; O 3.03 -2.10 -10.61; Hf 5.70 -1.94 9.76; Hf 3.27 -0.05 11.00; Hf -1.40 -4.21 -10.60; O 4.50 1.49 10.56; O 2.16 -2.01 11.21; O 4.45 -3.49 10.15; O -0.21 -1.16 11.57; O 7.63 -0.06 -8.86; O 6.81 0.01 9.54; O 2.13 1.86 11.41; O -2.95 -2.01 11.21; Hf -1.42 3.32 11.31; O -4.47 -1.16 -10.95; O -1.22 5.26 -10.61; O 0.10 1.42 -11.84; O -2.98 1.86 11.41; Hf 3.72 -4.21 -10.60; Hf -6.09 -0.07 -10.41; O -5.73 1.49 10.56; O 1.97 -5.61 -10.64; Hf -2.29 -4.04 11.31; Hf 2.82 -4.04 11.31; O 5.76 -1.16 -10.95; O -2.08 5.34 11.21; O 4.90 -1.16 11.58; Hf 1.78 -1.94 -12.39; O -2.13 -0.14 -12.48; O 1.26 -5.49 11.41; Hf 1.97 1.85 -12.46; O -5.32 -1.16 11.58; O 2.99 -0.14 -12.48; O -5.01 1.42 -11.84; Hf -3.34 -1.94 -12.39; Hf -3.14 1.85 -12.46; O -1.67 3.50 -12.40; O 5.21 1.42 -11.84; Hf -6.96 -0.06 11.00; O 0.08 -3.64 -12.61; O 0.95 3.72 -12.61; O -0.17 2.93 12.85; O -2.54 -3.86 -12.40; O 2.57 -3.86 -12.40; O -2.52 -0.09 13.02; Hf 1.04 -1.55 13.14; O 2.60 -0.09 13.02; O -1.04 -4.43 12.85; Hf 1.46 1.82 13.44; Hf 1.10 -5.50 -12.46; Hf -2.47 5.42 -12.39; O -4.16 3.72 -12.61; O 1.70 -3.58 13.22; Hf -4.08 -1.55 13.14; O 0.23 0.28 13.87; O 0.64 -1.13 -13.87; O -2.54 3.78 13.22; O 2.58 3.78 13.22; Hf -3.65 1.82 13.44; O -5.28 2.93 12.85; Hf -0.99 -0.06 -14.38; O -7.24 -0.14 -12.48; O -0.60 -2.10 14.28; O -1.97 1.84 -14.22; Hf -0.44 3.35 -14.14; Hf 0.59 -5.54 13.44; O -2.08 -2.04 -14.28; Hf 6.15 -1.55 13.14; O -4.48 -1.13 -13.87; O 0.52 1.52 -14.59; O 3.14 1.84 -14.22; O -4.88 0.28 13.87; O 3.03 -2.04 -14.28; Hf -1.31 -4.01 -14.14; O 5.35 0.28 13.87; Hf 4.12 -0.06 -14.38; O -1.65 7.27 13.02; O 5.75 -1.13 -13.87; Hf -1.40 -0.26 15.00; O 4.52 -2.10 14.28; O -2.08 1.75 14.89; Hf -0.97 3.71 14.68; Hf 3.81 -4.01 -14.14; O 0.28 5.26 14.28; Hf -1.84 -3.65 14.68; O -1.21 5.32 -14.28; O 3.03 1.75 14.89; O 2.13 -1.72 15.08; O -4.59 1.52 -14.59; O 2.27 -5.52 -14.22; Hf 3.71 -0.26 15.00; O -2.98 -1.72 15.09; Hf 3.28 -3.65 14.68; O 0.65 2.57 15.26; Hf -6.11 -0.06 -14.38; O 5.64 1.52 -14.59; O 0.27 -3.45 -15.37; O 1.14 3.90 -15.37; Hf 1.48 -1.89 -15.73; O -0.22 -4.79 15.26; O 2.16 -5.60 14.89; O -4.47 2.57 15.26; O -2.52 0.01 -15.94; O 2.60 0.01 -15.94; O -2.11 5.64 15.09; Hf -3.63 -1.89 -15.73; O -0.14 -0.72 -16.25; Hf 1.97 2.06 -16.04; O -3.98 3.90 -15.37; Hf -6.52 -0.26 15.00; Hf -3.15 2.06 -16.04; O -1.59 3.50 -16.15; O -2.46 -3.85 -16.15; O 2.65 -3.85 -16.15; Hf -2.76 5.47 -15.73; Hf 1.10 -5.30 -16.04; O 4.97 -0.72 -16.24; O -5.26 -0.72 -16.24; O 1.72 -7.35 -15.94"}, "notes_on_the_results": {"doubts": ["The cell's two grains differ in potential. The zero is in the one at smaller z, and against the other every segregation energy would change by about -0.5 eV."]}, "run_times": ["relaxations with the learned potential PET-MAD, which propose the guest's sites, 2 runs (240 to 324 atoms): 890 to 3,921 s each on 16 vCPUs (AMD EPYC).", "r²SCAN relaxation, 22 runs (240 to 324 atoms): 168 to 611 s each on 16 vCPUs (AMD EPYC).", "drawing starts for a learned potential, 2 runs (240 to 324 atoms): 8 to 28 s each on 4 vCPUs (AMD EPYC).", "relaxations with a learned potential, and not DFT, 2 runs (241 to 325 atoms): 15 to 82 s each on one shared H100.", "r²SCAN relaxation, 2 runs (241 atoms): 18 to 20 s each on one H200.", "r²SCAN single point, with a search for lower electronic states, in the DFT code (240 atoms): 31 s on one H200.", "r²SCAN single point, with a search for lower electronic states, in the DFT code, 2 runs (241 atoms): 575 to 579 s each on 16 vCPUs (AMD EPYC).", "r²SCAN relaxation, 4 runs (325 atoms): 303 to 362 s each on 32 vCPUs (AMD EPYC).", "r²SCAN single point, with a search for lower electronic states, in the DFT code, 5 runs (324 to 325 atoms): 889 to 2,114 s each on 32 vCPUs (AMD EPYC, AMD EPYC 9755, Intel Xeon).", "r²SCAN band edges of the perfect crystal (12 atoms): 5 s on 16 vCPUs (AMD EPYC).", "HSE06 stresses of the perfect crystal, for its lattice, in the DFT code (12 atoms): 42 s on 16 vCPUs (AMD EPYC).", "HSE06 single point, with a search for lower electronic states, in the DFT code, 3 runs (324 to 325 atoms): 151 to 155 s each on one H100.", "HSE06 band edges of the perfect crystal (12 atoms): 14 s on 16 vCPUs (AMD EPYC).", "r²SCAN electronic permittivity of the perfect crystal (12 atoms): 29 s on 16 vCPUs (AMD EPYC).", "DD-PBE0 stresses of the perfect crystal, for its lattice, in the DFT code (12 atoms): 34 s on 16 vCPUs (AMD EPYC).", "DD-PBE0 single point, with a search for lower electronic states, in the DFT code, 3 runs (324 to 325 atoms): 181 to 187 s each on one H100.", "DD-PBE0 band edges of the perfect crystal (12 atoms): 16 s on 16 vCPUs (AMD EPYC).", "PBEsol stresses of the perfect crystal, for its lattice, in the DFT code (12 atoms): 10 s on 16 vCPUs (AMD EPYC).", "PBEsol single point, with a search for lower electronic states, in the DFT code, 2 runs (325 atoms): 28 to 35 s each on one H100.", "PBEsol single point, with a search for lower electronic states, in the DFT code (324 atoms): 905 s on 32 vCPUs (AMD EPYC).", "PBEsol band edges of the perfect crystal (12 atoms): 4 s on 16 vCPUs (AMD EPYC).", "r²SCAN relaxation, 41 runs (324 to 325 atoms): 21 to 59 s each on one H100.", "r²SCAN single point, with a search for lower electronic states, in the DFT code, 6 runs (325 atoms): 45 to 50 s each on one H100."]}